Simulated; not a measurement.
{"series": "Pairs of Na on a site of Ca with a defect on a site of Ca in fluorite-type CaF2, at the charge -1", "what_changes": "the partner", "about": "These values are gathered from the members' own records, and the series may have further members that aren't given here. A pair of members is compared in the methods that have both. The methods disagree on it if two put it in opposite orders, each by more than any stated margin, and it's otherwise too close to tell if one is within that margin. Signs are counted likewise. A percentage is null where the mean size is within the margin. Agreement between methods doesn't show that they're right.", "quantities": [{"quantity": "the relaxation volume with the Fermi level tied to the valence band's edge, in Å³", "methods_and_checks": ["Plane-wave PAW DFT, from supercells' stresses, with each method on its own lattice. Against measurements, and as a share of their mean size, HSE06 missed the volumes of 12 dopants in Si, Ge, GaAs and diamond by 20% on average, the pressure shifts of 16 levels in Si, Ge, GaAs and InP by 19%, and the traceless dipoles of 6 defects in Si and diamond by 26%, with every clear sign right. Most of those levels' shifts are largely the band's own. No other host was checked, and so no oxide or nitride."], "members": [{"member": "La on a site of Ca", "HSE06": 16.4, "DD-r²SCAN": 15.4, "r²SCAN": 15.8}, {"member": "Na on a site of Ca", "HSE06": 5.6, "DD-r²SCAN": 3.0, "r²SCAN": 3.4}], "agreement": {"margin": 0.7, "all methods": {"on_each_member's_sign": {"agree": 2, "disagree": 0}, "on_each_pair's_order": {"agree": 1, "disagree": 0}}, "DD-r²SCAN against HSE06": {"on_each_member's_sign": {"agree": 2, "disagree": 0}, "on_each_pair's_order": {"agree": 1, "disagree": 0}, "mean_difference": -1.8, "mean_absolute_difference_as_percent_of_the_mean_size": 16.4, "mean_absolute_difference_in_changes_between_members_as_percent_of_their_mean_size": 14.8}, "r²SCAN against HSE06": {"on_each_member's_sign": {"agree": 2, "disagree": 0}, "on_each_pair's_order": {"agree": 1, "disagree": 0}, "mean_difference": -1.4, "mean_absolute_difference_as_percent_of_the_mean_size": 12.7, "mean_absolute_difference_in_changes_between_members_as_percent_of_their_mean_size": 14.8}}}]}